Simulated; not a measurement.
{"material": "Pbca PdS₂(001) on P4₂/nmc ZrO₂(001)", "family": "junctions of semiconductors and insulators", "design": {"substrate": "ZrO2 P4_2/nmc", "film": "PdS2", "fit": 1}, "method": "One abrupt interface between two stoichiometric slabs in vacuum, at 0 K, with the film strained to the substrate. Indices are on the axes of each space group's standard setting. Each crystal was relaxed beforehand in r²SCAN+rVV10 in VASP. The learned potential PET-MAD ranked its faces and endings, and with D3 chose the arrangement, and but for magnetic metals and some other magnets set the film's thinning and inner displacements and each slab's far face, which DFT holds as they are. r²SCAN+rVV10 in our DFT code (PAW, 480 eV, dipole correction) relaxed up to 6 Å on each side of the interface, and the same atoms of each slab alone, for up to three pairs of endings. The values are those of the pair with the highest work of separation less the cost of its two cuts, which is the potential's less what the bare slabs gain in DFT. Band edges are those of the unstrained bulk crystals in HSE06, plus any spin–orbit shift from r²SCAN in VASP, lined up by the atoms' potentials in each slab's middle, and followed to the interface along any field there.", "check_against_measurements": {"summary": "The valence offsets were compared with published measurements on 103 pairs, whatever face was measured, and the conduction offsets on 40, many of them derived from measured gaps. They were 0.91 and 0.93 eV off (root mean square). Half of the valence offsets were within 0.38 eV, but 19 missed by over 1 eV, and the worst by 3.9 eV. Sorted afterwards, those with a face that is said to be made neutral by a partly filled plane, or with a warning of a field, did no better than predicting no change, and those with a gap of over 6 eV were about 1.2 eV off. The work and the dipole are unchecked. About a fifth of the library was added after this comparison: most of its magnets, ordered alloys and semimetals, every crystal of over 24 atoms, and those with Pr, Nd or a noble gas.", "properties": {"valence offset": {"bar": "missed, with a mean error in a change of 0.92 eV, against a bar of 0.35 and 1.76 for predicting no change", "least_change_taken_as_resolved": "0.95 eV"}, "conduction offset": {"bar": "missed, with a mean error in a change of 0.70 eV, against a bar of 0.35 and 1.42 for predicting no change", "least_change_taken_as_resolved": "0.95 eV"}}}, "warnings": ["Nothing tests how far the two crystals would react in time, or whether this interface could be grown. Other faces, endings or oxygen contents can give very different values."], "caution": "Some of these results are doubtful; see the notes after them.", "substrate": {"formula": "ZrO2", "space_group": "P4_2/nmc", "lattice_lengths_A": [3.596, 3.596, 5.201], "face": "(001)", "cells_in_the_ending": 1, "outer_planes_before_relaxing": "O, Zr at 1.0 Å, O at 2.1 Å, O at 2.6 Å", "on_the_relaxed_bare_face": "each element's outermost atom lies at a depth of 0.0 Å for O and 0.9 Å for Zr", "hse06_gap_eV": 5.69, "r2scan_rvv10_gap_without_spin_orbit_coupling_eV": 4.58, "spin_orbit_coupling_included": true, "bare_ionisation_energy_eV": 8.9, "bare_electron_affinity_eV": 3.21}, "film": {"formula": "PdS2", "space_group": "Pbca", "lattice_lengths_A": [5.48, 5.559, 7.543], "face": "(001)", "cells_in_the_ending": 1, "outer_planes_before_relaxing": "S₂, Pd₂ at 0.6 Å, S₂ at 1.2 Å", "on_the_relaxed_bare_face": "each element's outermost atom lies at a depth of 0.0 Å for S and 0.6 Å for Pd", "note": "The lattice lengths are the unstrained crystal's, and the bare levels the strained film's.", "hse06_gap_eV": 0.91, "r2scan_rvv10_gap_without_spin_orbit_coupling_eV": 0.12, "spin_orbit_coupling_included": true, "bare_ionisation_energy_eV": 5.42, "bare_electron_affinity_eV": 4.52}, "fit": "2 cells of PdS₂(001) on 5 of ZrO₂(001), with [1-10] along [120], in 64.7 Å² and 177 atoms; the film is strained by +3.8% and +2.3% in the plane and −5.6% along its normal", "values": {"valence_offset_eV": 3.27, "conduction_offset_eV": -1.52, "work_of_separation_J_per_m2": 0.34, "shortest_distance_across_A": 2.87, "interface_dipole_eV": -0.21, "alignment": "straddling (type I), with the lower conduction edge in PdS₂ and the higher valence edge in PdS₂"}, "standard_errors": {}, "definitions": {"valence_offset_eV": "The film's valence edge less the substrate's.", "conduction_offset_eV": "The film's conduction edge less the substrate's.", "work_of_separation_J_per_m2": "The energy to part the interface into two relaxed slabs, with the film still strained.", "shortest_distance_across_A": "The shortest distance between an atom of the substrate and one of the film.", "interface_dipole_eV": "How far joining raises the film's levels against the substrate's, from where a common vacuum level puts them."}, "search": ["the learned potential PET-MAD, with D3's dispersion, relaxed 32 placings, and has a work of separation of 0.31 J/m² for this one", "ZrO₂ ends, before relaxing and in one cell of its face, in O, Zr at 1.0 Å, O at 2.1 Å, O at 2.6 Å", "PdS₂ ends, before relaxing and in one cell of its face, in S₂, Pd₂ at 0.6 Å, S₂ at 1.2 Å"], "other_endings": [], "bonding": "shortest distance across 2.87 Å (S–O, the film's atom first); contacts within 1.17 times their covalent radii and 0.7 Å of both atoms' shortest: none", "structure": {"cell_A": [[3.596, 7.192, 0.0], [-7.192, 3.596, 0.0], [0.0, 0.0, 53.76]], "symbols": "O Zr O O Zr O O Zr O O Zr O O Zr O O Zr O O Zr O O Zr O O Zr O O Zr O O Zr O O Zr O O Zr O O Zr O O Zr O O Zr O O Zr O O Zr O O Zr O O Zr O O Zr O O Zr O O Zr O O Zr O O Zr O O Zr O O Zr O O Zr O O Zr O O Zr O O Zr O O Zr O O Zr O O Zr O O Zr O S S Pd Pd S S S S Pd Pd S S S S Pd Pd S S S S Pd Pd S S S S Pd Pd S S S S Pd Pd S S S S Pd Pd S S S S Pd Pd S S S S Pd Pd S S S S Pd Pd S S S S Pd Pd S S S S Pd Pd S S", "substrate_atoms": 105, "positions_from_the_learned_potential_A": [[-1.82, 3.6, 7.38], [-1.81, 5.4, 8.33], [-3.61, 5.4, 9.27], [-1.81, 3.6, 10.0], [-3.61, 3.6, 10.97], [-3.6, 5.4, 11.97], [-1.8, 3.6, 12.58], [-1.8, 5.39, 13.59], [-3.6, 5.39, 14.63], [-1.8, 3.6, 15.15], [-3.6, 3.6, 16.19], [-3.6, 5.39, 17.23], [-1.8, 3.6, 17.75], [-1.8, 5.39, 18.79], [-3.6, 5.44, 19.81], [-1.8, 3.64, 20.42], [-3.6, 3.59, 21.4], [-3.63, 5.4, 22.38], [-1.79, 3.58, 23.12], [-1.77, 5.4, 24.02], [-3.55, 5.31, 24.98], [-1.82, 7.2, 7.38], [-1.81, 9.0, 8.33], [-3.61, 9.0, 9.27], [-1.81, 7.2, 10.0], [-3.61, 7.19, 10.97], [-3.6, 8.99, 11.97], [-1.8, 7.19, 12.58], [-1.8, 8.99, 13.59], [-3.6, 8.99, 14.63], [-1.8, 7.19, 15.15], [-3.6, 7.19, 16.19], [-3.6, 8.99, 17.23], [-1.8, 7.19, 17.75], [-1.8, 8.99, 18.79], [-3.59, 9.03, 19.81], [-1.8, 7.24, 20.42], [-3.6, 7.21, 21.41], [-3.68, 9.01, 22.38], [-1.87, 7.22, 23.14], [-1.78, 9.01, 24.08], [-3.65, 9.02, 24.99], [-5.41, 3.6, 7.38], [-5.41, 5.4, 8.33], [-0.02, 1.81, 9.27], [-5.41, 3.6, 10.0], [3.58, 7.19, 10.97], [-0.01, 1.8, 11.97], [-5.4, 3.6, 12.58], [-5.39, 5.39, 13.59], [0.0, 1.8, 14.63], [-5.39, 3.6, 15.15], [0.0, 0.0, 16.19], [0.0, 1.8, 17.23], [-5.39, 3.6, 17.75], [-5.39, 5.39, 18.79], [0.0, 1.85, 19.82], [-5.4, 3.64, 20.41], [0.0, 0.01, 21.4], [-0.03, 1.8, 22.4], [-5.44, 3.6, 23.12], [-5.33, 5.39, 24.04], [0.08, 1.81, 25.02], [1.78, 3.6, 7.38], [1.78, 5.4, 8.33], [-0.02, 5.4, 9.27], [1.78, 3.6, 10.0], [-0.02, 3.6, 10.97], [-0.01, 5.4, 11.97], [1.8, 3.6, 12.58], [1.8, 5.39, 13.59], [0.0, 5.39, 14.63], [-5.39, 7.19, 15.15], [0.0, 3.6, 16.19], [0.0, 5.39, 17.23], [-5.39, 7.19, 17.75], [1.8, 5.39, 18.79], [0.0, 5.44, 19.81], [1.79, 3.64, 20.42], [-0.0, 3.6, 21.41], [-0.05, 5.41, 22.39], [1.77, 3.6, 23.13], [1.79, 5.42, 24.02], [-0.01, 5.5, 25.0], [1.78, 7.2, 7.38], [-1.81, 1.8, 8.33], [-3.61, 1.81, 9.27], [1.78, 7.2, 10.0], [-0.02, 7.19, 10.97], [-0.01, 8.99, 11.97], [1.8, 7.19, 12.58], [-1.8, 1.8, 13.59], [-3.6, 1.8, 14.63], [1.8, 7.19, 15.15], [0.0, 7.19, 16.19], [-3.6, 1.8, 17.23], [1.8, 7.19, 17.75], [-1.8, 1.8, 18.79], [-3.59, 1.84, 19.81], [1.8, 7.24, 20.41], [0.0, 7.22, 21.4], [-0.1, 9.0, 22.38], [1.75, 7.24, 23.12], [-1.73, 1.81, 24.09], [-3.57, 1.87, 24.97], [-3.14, 3.97, 46.38], [-6.34, 4.59, 46.38], [-1.43, 0.88, 45.78], [0.36, 4.49, 45.78], [-1.53, 3.2, 45.28], [-5.52, 6.17, 45.28], [-0.61, 0.51, 42.8], [-4.6, 3.49, 42.8], [-2.3, 3.6, 42.25], [-5.9, 5.39, 42.25], [-4.0, 6.68, 41.7], [-0.01, 3.71, 41.7], [-3.1, 3.99, 39.25], [-6.3, 4.61, 39.25], [-1.4, 0.9, 38.69], [0.4, 4.5, 38.69], [-1.51, 3.21, 38.14], [-5.49, 6.18, 38.14], [-0.61, 0.51, 35.69], [-4.59, 3.48, 35.69], [-2.3, 3.6, 35.13], [-5.9, 5.39, 35.13], [-4.0, 6.68, 34.58], [-0.01, 3.71, 34.58], [-3.1, 3.99, 32.13], [-6.3, 4.61, 32.13], [-1.4, 0.9, 31.58], [0.4, 4.5, 31.57], [-1.51, 3.21, 31.02], [-5.49, 6.18, 31.03], [-0.63, 0.5, 28.58], [-4.58, 3.46, 28.52], [-2.3, 3.56, 27.98], [-5.91, 5.38, 28.1], [-4.05, 6.69, 27.55], [0.0, 3.67, 27.48], [2.26, 5.77, 46.38], [-0.95, 6.38, 46.38], [-3.23, 6.27, 45.78], [-5.03, 2.69, 45.78], [-3.33, 8.59, 45.28], [-0.13, 7.97, 45.28], [-2.41, 5.91, 42.8], [0.8, 5.28, 42.8], [-4.1, 8.99, 42.25], [-0.5, 7.19, 42.25], [-2.2, 1.29, 41.7], [-1.81, 9.1, 41.7], [2.3, 5.78, 39.25], [-0.91, 6.41, 39.25], [-3.2, 6.29, 38.69], [-5.0, 2.7, 38.69], [-3.3, 8.6, 38.14], [-0.1, 7.98, 38.14], [-2.41, 5.9, 35.69], [0.8, 5.28, 35.69], [-4.1, 8.99, 35.13], [-0.5, 7.19, 35.13], [-2.2, 1.29, 34.58], [-1.81, 9.1, 34.58], [2.3, 5.78, 32.13], [-0.91, 6.41, 32.13], [-3.2, 6.3, 31.58], [-5.0, 2.7, 31.58], [-3.3, 8.6, 31.02], [-0.1, 7.98, 31.03], [-2.4, 5.87, 28.54], [0.76, 5.27, 28.59], [-4.13, 8.97, 28.12], [-0.52, 7.18, 27.99], [-2.2, 1.25, 27.39], [-1.86, 9.06, 27.47]], "relaxed_positions_A": [[-1.82, 3.6, 7.38], [-1.81, 5.4, 8.33], [-3.61, 5.4, 9.27], [-1.81, 3.6, 10.0], [-3.61, 3.6, 10.97], [-3.6, 5.4, 11.97], [-1.8, 3.6, 12.58], [-1.8, 5.39, 13.59], [-3.6, 5.39, 14.63], [-1.8, 3.6, 15.15], [-3.6, 3.6, 16.19], [-3.6, 5.39, 17.23], [-1.8, 3.6, 17.75], [-1.8, 5.39, 18.79], [-3.6, 5.4, 19.8], [-1.8, 3.6, 20.4], [-3.6, 3.6, 21.4], [-3.6, 5.4, 22.38], [-1.77, 3.59, 23.12], [-1.81, 5.4, 24.03], [-3.58, 5.31, 24.97], [-1.82, 7.2, 7.38], [-1.81, 9.0, 8.33], [-3.61, 9.0, 9.27], [-1.81, 7.2, 10.0], [-3.61, 7.19, 10.97], [-3.6, 8.99, 11.97], [-1.8, 7.19, 12.58], [-1.8, 8.99, 13.59], [-3.6, 8.99, 14.63], [-1.8, 7.19, 15.15], [-3.6, 7.19, 16.19], [-3.6, 8.99, 17.23], [-1.8, 7.19, 17.75], [-1.8, 8.99, 18.79], [-3.6, 8.99, 19.81], [-1.8, 7.2, 20.41], [-3.6, 7.21, 21.41], [-3.63, 9.01, 22.38], [-1.84, 7.22, 23.13], [-1.85, 9.01, 24.08], [-3.68, 9.0, 24.99], [-5.41, 3.6, 7.38], [-5.41, 5.4, 8.33], [-0.02, 1.81, 9.27], [-5.41, 3.6, 10.0], [3.58, 7.19, 10.97], [-0.01, 1.8, 11.97], [-5.4, 3.6, 12.58], [-5.39, 5.39, 13.59], [0.0, 1.8, 14.63], [-5.39, 3.6, 15.15], [0.0, 0.0, 16.19], [0.0, 1.8, 17.23], [-5.39, 3.6, 17.75], [-5.39, 5.39, 18.79], [-0.0, 1.8, 19.81], [-5.39, 3.6, 20.4], [0.0, 0.01, 21.41], [0.01, 1.8, 22.38], [-5.42, 3.59, 23.1], [-5.38, 5.39, 24.03], [0.04, 1.81, 24.99], [1.78, 3.6, 7.38], [1.78, 5.4, 8.33], [-0.02, 5.4, 9.27], [1.78, 3.6, 10.0], [-0.02, 3.6, 10.97], [-0.01, 5.4, 11.97], [1.8, 3.6, 12.58], [1.8, 5.39, 13.59], [0.0, 5.39, 14.63], [-5.39, 7.19, 15.15], [0.0, 3.6, 16.19], [0.0, 5.39, 17.23], [-5.39, 7.19, 17.75], [1.8, 5.39, 18.79], [-0.0, 5.39, 19.8], [1.8, 3.6, 20.4], [-0.0, 3.6, 21.41], [-0.01, 5.41, 22.38], [1.79, 3.61, 23.11], [1.74, 5.42, 24.03], [-0.03, 5.5, 24.99], [1.78, 7.2, 7.38], [-1.81, 1.8, 8.33], [-3.61, 1.81, 9.27], [1.78, 7.2, 10.0], [-0.02, 7.19, 10.97], [-0.01, 8.99, 11.97], [1.8, 7.19, 12.58], [-1.8, 1.8, 13.59], [-3.6, 1.8, 14.63], [1.8, 7.19, 15.15], [0.0, 7.19, 16.19], [-3.6, 1.8, 17.23], [1.8, 7.19, 17.75], [-1.8, 1.8, 18.79], [-3.6, 1.8, 19.8], [1.8, 7.2, 20.4], [0.0, 7.22, 21.4], [-0.01, 9.0, 22.38], [1.79, 7.23, 23.11], [-1.79, 1.81, 24.08], [-3.62, 1.87, 24.95], [-3.14, 3.96, 46.39], [-6.34, 4.57, 46.39], [-1.43, 0.86, 45.79], [0.37, 4.48, 45.79], [-1.53, 3.18, 45.29], [-5.52, 6.16, 45.29], [-0.61, 0.5, 42.81], [-4.6, 3.47, 42.81], [-2.3, 3.58, 42.26], [-5.89, 5.38, 42.26], [-3.99, 6.67, 41.71], [-0.01, 3.7, 41.71], [-3.09, 3.97, 39.26], [-6.3, 4.6, 39.26], [-1.4, 0.89, 38.7], [0.4, 4.48, 38.71], [-1.5, 3.2, 38.15], [-5.49, 6.17, 38.15], [-0.61, 0.5, 35.7], [-4.59, 3.47, 35.7], [-2.3, 3.58, 35.14], [-5.89, 5.38, 35.14], [-3.99, 6.67, 34.59], [-0.01, 3.7, 34.59], [-3.09, 3.97, 32.14], [-6.3, 4.6, 32.14], [-1.4, 0.89, 31.57], [0.4, 4.49, 31.57], [-1.51, 3.2, 31.01], [-5.49, 6.17, 31.02], [-0.61, 0.51, 28.56], [-4.54, 3.47, 28.5], [-2.27, 3.56, 27.92], [-5.88, 5.38, 28.08], [-4.03, 6.71, 27.55], [0.04, 3.67, 27.45], [2.26, 5.76, 46.39], [-0.94, 6.37, 46.39], [-3.23, 6.26, 45.79], [-5.03, 2.68, 45.79], [-3.33, 8.58, 45.29], [-0.13, 7.96, 45.29], [-2.4, 5.89, 42.81], [0.8, 5.27, 42.81], [-4.1, 8.98, 42.26], [-0.5, 7.18, 42.26], [-2.2, 1.27, 41.71], [-1.81, 9.09, 41.71], [2.3, 5.77, 39.26], [-0.91, 6.4, 39.26], [-3.2, 6.28, 38.7], [-5.0, 2.69, 38.71], [-3.3, 8.59, 38.15], [-0.1, 7.97, 38.15], [-2.41, 5.89, 35.7], [0.8, 5.27, 35.7], [-4.1, 8.98, 35.14], [-0.5, 7.18, 35.14], [-2.2, 1.27, 34.59], [-1.81, 9.09, 34.59], [2.3, 5.77, 32.14], [-0.91, 6.4, 32.14], [-3.2, 6.28, 31.59], [-4.99, 2.69, 31.59], [-3.3, 8.59, 31.03], [-0.1, 7.97, 31.02], [-2.36, 5.87, 28.51], [0.78, 5.28, 28.58], [-4.1, 8.98, 28.12], [-0.5, 7.19, 27.96], [-2.17, 1.24, 27.35], [-1.84, 9.07, 27.46]], "largest_force_eV_per_A": 0.035}, "notes_on_the_results": {"warnings": ["Alone, the slab of PdS₂ has states deep in its gap, as a face that isn't fully reconstructed does. Its bare levels, the dipole and the work may therefore be far from a real surface's, and so may the line-up where the crystals hardly bond.", "The joined cell has next to no gap in r²SCAN, so the offsets depend on how the states there are filled."]}, "run_times": ["structure search with the learned potential PET-MAD and D3 (177 atoms): 455 s on 16 vCPUs (AMD EPYC).", "r²SCAN+rVV10 potentials and edges of a bulk crystal in our DFT code, 2 runs (6 to 12 atoms): 4 to 5 s each on 16 vCPUs (AMD EPYC).", "HSE06 band edges of a bulk crystal in our DFT code, 2 runs (6 to 12 atoms): 6 to 8 s each on 16 vCPUs (AMD EPYC).", "r²SCAN+rVV10 relaxation of a slab in our DFT code, 3 runs (72 to 177 atoms): 51 to 747 s each on 16 vCPUs (AMD EPYC, Intel Xeon).", "r²SCAN+rVV10 single point of a slab in our DFT code, 3 runs (72 to 177 atoms): 73 to 601 s each on 16 vCPUs (Intel Xeon)."]}